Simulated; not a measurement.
{"material": "Pm-3n V₃Sb(100) on R-3m Cs₂O(0001)", "family": "metals on semiconductors and insulators", "design": {"substrate": "Cs2O", "film": "V3Sb", "fit": 1}, "method": "One abrupt interface between two stoichiometric slabs in vacuum, at 0 K, with the film strained to the substrate. Each crystal was relaxed beforehand in r²SCAN+rVV10 in VASP. The learned potential PET-MAD ranked its faces and endings, and with D3 chose the arrangement, and but for a ferromagnet set the film's thinning and inner displacements and each slab's far face, which DFT holds as they are. r²SCAN+rVV10 in our DFT code (PAW, 480 eV, dipole correction) relaxed up to 6 Å on each side of the interface, and the same atoms of each slab alone, for up to three pairs of endings. The values are those of the pair with the highest work of separation less what its two cuts cost in the potential. Band edges are those of the unstrained bulk crystals in HSE06, plus any spin–orbit shift from r²SCAN in VASP, lined up by the atoms' potentials in each slab's middle, and followed to the interface along any field there.", "check_against_measurements": {"summary": "The barriers were compared with published measurements on 249 pairs, whatever face was measured and with a pair's two barriers related by its measured gap, and were 0.45 eV off for electrons and 0.53 for holes (root mean square), with the largest misses on wide gaps. Their differences between two substrates under one metal beat predicting none, though for electrons only narrowly without the gaps of over 5 eV, but those between two metals on one substrate didn't: they were 0.44 eV off against 0.38, though 70% of those measured at 0.2 eV or more had the right sign. The works were compared with those of 62 pairs, mostly from liquid drops on ceramics or glass and then raised by 28% (the median by which the solid metals' calculated surface energies exceed their liquids' measured surface tensions), and were 0.76 J/m² too high on average, most of all on nitrides, SiC and diamond, and their differences were worse than predicting none (1.04 against 0.54 J/m²). The dipole is unchecked. Where two metals' barriers were calculated to differ by 0.65 eV or more, the measured difference was typically a third of that, so a ranking of metals is the calculation's, and may not hold in real contacts. The 25 electron barriers that were calculated at 0.6 eV or less, with 1.5 eV or more for holes, were 0.5 eV too low on average. About a fifth of the library was added after this comparison: most of its magnets, ordered alloys and semimetals, every crystal of over 24 atoms, and those with Pr, Nd or a noble gas. Eleven electron barriers with those metals, seven of them Cr's, were then 0.77 eV off, or 0.43 without Cr on BN, which was 2.2 eV too low. Three more were stopped unfinished.", "properties": {"electron barrier": {"bar": "missed, with an error in a change of substrate of 0.63 eV, against a bar of 0.40 and 1.31 for predicting no change", "least_change_taken_as_resolved": "0.65 eV"}, "hole barrier": {"bar": "missed, with an error in a change of substrate of 0.80 eV, against a bar of 0.40 and 1.71 for predicting no change", "least_change_taken_as_resolved": "0.8 eV"}}, "failed": {"a barrier's change between two metals on one substrate": "an error of 0.44 eV, against a bar of 0.40 and 0.38 for predicting no change", "work of separation": "an error in a change of 1.04 J/m², against a bar of 0.45 and 0.54 for predicting no change"}}, "known_limit": "Against measurements of liquid metals on crystals with a gap, this method's works of separation did worse than predicting no change. They are those of ideal, clean faces, and can be many times the measured ones, above all on diamond, SiC and nitrides. Where a line on other endings gives only their values, their warnings weren't printed. Such an ending may have a field, charge in its bands, next to no gap or rearranged atoms, as about half of those in a test of junctions did. Our DFT code often warns that a k-mesh, which is shifted off Γ, lacks the crystal's symmetry. For 107 bulk crystals with that warning, the HSE06 gaps were within 0.1 eV of VASP's. Its effect on the slabs is untested.", "warnings": ["Nothing tests whether the two crystals would react, or whether this interface could be grown. Other faces, endings or oxygen contents can give very different values."], "caution": "Some of these results are doubtful; see the notes after them.", "substrate": {"formula": "Cs2O", "space_group": "R-3m", "lattice_lengths_A": [4.155, 4.155, 19.272], "face": "(0001)", "cells_in_the_ending": 1, "outer_planes_before_relaxing": "Cs, O at 1.5 Å", "hse06_gap_eV": 2.27, "spin_orbit_coupling_included": true, "bare_ionisation_energy_eV": 2.23, "bare_electron_affinity_eV": -0.04}, "film": {"formula": "V3Sb", "space_group": "Pm-3n", "lattice_lengths_A": [4.899, 4.899, 4.899], "face": "(100)", "cells_in_the_ending": 1, "outer_planes_before_relaxing": "V, V₂Sb at 1.2 Å, V at 2.4 Å", "bare_work_function_eV": 3.58}, "fit": "3 cells of V₃Sb(100) on 5 of Cs₂O(0001), with [011] along [10-10], in 74.7 Å² and 105 atoms; the film is strained by +3.9% and −0.1% in the plane and −0.8% along its normal", "values": {"electron_barrier_eV": 1.69, "hole_barrier_eV": 0.58, "work_of_separation_J_per_m2": 0.44, "shortest_distance_across_A": 3.2, "interface_dipole_eV": 1.94}, "standard_errors": {}, "definitions": {"electron_barrier_eV": "The substrate's conduction edge less the Fermi level.", "hole_barrier_eV": "The Fermi level less the substrate's valence edge.", "work_of_separation_J_per_m2": "The energy to part the interface into two relaxed slabs, with the film still strained.", "shortest_distance_across_A": "The shortest distance between an atom of the substrate and one of the film.", "interface_dipole_eV": "How far joining raises the film's levels against the substrate's, from where a common vacuum level puts them."}, "search": ["the learned potential PET-MAD, with D3's dispersion, relaxed 32 placings of 2 pairs of endings, and has a work of separation of 0.47 J/m² for this one", "Cs₂O ends, before relaxing and in one cell of its face, in Cs, O at 1.5 Å", "V₃Sb ends, before relaxing and in one cell of its face, in V, V₂Sb at 1.2 Å, V at 2.4 Å"], "other_endings": ["in the same DFT with V₃Sb ending in V₂Sb, V at 1.2 Å, V₂Sb at 2.4 Å, which ranks 0.02 J/m² behind: electron barrier 1.65 eV, hole barrier 0.62 eV, dipole +2.44 eV and work of separation 0.43 J/m²"], "bonding": "shortest distance across 3.20 Å (V–Cs, the film's atom first); contacts within 1.17 times their covalent radii and 0.7 Å of both atoms' shortest: V–Cs 13.4 per nm² at 3.20–4.54 Å, Sb–Cs 4.0 per nm² at 4.02–4.24 Å", "structure": {"cell_A": [[0.0, 7.196, 0.0], [-10.387, -3.598, 0.0], [0.0, 0.0, 43.2]], "symbols": "Cs O Cs Cs O Cs Cs O Cs Cs O Cs Cs O Cs Cs O Cs Cs O Cs Cs O Cs Cs O Cs Cs O Cs Cs O Cs Cs O Cs Cs O Cs Cs O Cs Cs O Cs V V Sb V V V Sb V V V Sb V V V Sb V V V Sb V V V Sb V V V Sb V V V Sb V V V Sb V V V Sb V V V Sb V V V Sb V V V Sb V V V Sb V V V Sb V", "substrate_atoms": 45, "positions_from_the_learned_potential_A": [[-6.23, 3.6, 6.87], [-8.31, 2.41, 8.42], [-6.22, 1.2, 9.89], [-8.31, 2.4, 13.2], [-6.23, 1.2, 14.72], [-8.31, 0.0, 16.24], [-6.1, 1.14, 19.55], [-8.33, 0.08, 20.76], [-8.34, 2.37, 22.31], [-2.07, 3.6, 6.87], [-4.16, 2.41, 8.42], [-2.07, 1.2, 9.89], [-4.15, 2.4, 13.2], [-2.08, 1.2, 14.72], [-4.15, 0.0, 16.24], [-2.23, 1.21, 19.59], [-4.18, 0.01, 21.37], [-4.26, 2.64, 22.56], [-4.15, 0.0, 6.87], [-6.23, -1.18, 8.42], [-4.15, 4.8, 9.89], [-6.23, -1.2, 13.2], [-4.15, 4.8, 14.72], [-6.23, 3.6, 16.24], [-4.12, 4.95, 19.61], [-6.25, 3.61, 20.77], [-6.37, -1.22, 22.63], [-8.3, 0.0, 6.87], [-0.0, 2.41, 8.42], [-8.3, -2.4, 9.89], [-0.0, 2.4, 13.2], [-8.31, -2.4, 14.72], [-10.39, -3.6, 16.24], [-8.25, -2.36, 19.35], [-10.35, -3.56, 20.64], [-10.29, -1.19, 22.32], [-10.38, -3.6, 6.87], [-2.08, 6.01, 8.42], [-10.38, 1.2, 9.89], [-2.08, 6.0, 13.2], [-0.0, 4.8, 14.72], [-2.08, 3.6, 16.24], [-0.05, 4.79, 19.34], [-2.06, 3.61, 20.86], [-1.85, 6.01, 22.51], [-0.19, 5.72, 35.92], [-1.89, 0.22, 35.91], [-9.7, -2.43, 36.33], [-7.95, 2.99, 34.99], [-0.14, 0.27, 33.75], [-8.83, -1.49, 33.77], [-9.68, 1.19, 33.63], [-7.95, 2.99, 32.51], [-0.14, 5.73, 31.29], [-1.89, 0.26, 31.29], [-9.67, -2.4, 31.29], [-7.94, 2.99, 30.11], [-0.13, 0.27, 28.84], [-8.82, -1.47, 28.82], [-9.69, 1.2, 28.93], [-7.94, 3.0, 27.62], [-0.0, 5.64, 26.49], [-1.82, 0.21, 26.71], [-9.71, -2.31, 26.29], [-7.9, 3.07, 25.52], [-7.11, -1.48, 35.92], [-8.82, 0.22, 35.91], [-6.23, 1.17, 36.33], [-4.49, -0.61, 34.99], [-7.07, 0.27, 33.75], [-5.37, 2.11, 33.77], [-6.22, 4.79, 33.63], [-4.49, -0.61, 32.51], [-7.07, -1.47, 31.29], [-8.81, 0.26, 31.29], [-6.21, 1.2, 31.29], [-4.48, -0.61, 30.07], [-7.07, 0.27, 28.81], [-5.38, 2.12, 28.83], [-6.2, 4.79, 28.94], [-4.48, -0.62, 27.54], [-7.09, -1.58, 26.6], [-8.85, 0.43, 26.55], [-6.2, 1.12, 26.25], [-3.7, 0.14, 25.37], [-3.65, 2.12, 35.92], [-5.35, 3.81, 35.91], [-2.77, 4.77, 36.33], [-1.03, 2.99, 34.99], [-3.6, 3.87, 33.75], [-1.91, 5.71, 33.77], [-2.76, 1.19, 33.63], [-1.03, 2.99, 32.51], [-3.61, 2.13, 31.29], [-5.35, 3.86, 31.29], [-2.75, 4.79, 31.29], [-1.02, 3.0, 30.07], [-3.6, 3.88, 28.83], [-1.9, 5.7, 28.83], [-2.75, 1.19, 28.96], [-1.03, 3.02, 27.55], [-3.69, 2.16, 26.71], [-5.5, 3.91, 26.52], [-2.76, 4.79, 26.27], [-1.78, 2.26, 25.4]], "relaxed_positions_A": [[-6.23, 3.6, 6.87], [-8.31, 2.41, 8.42], [-6.22, 1.2, 9.89], [-8.31, 2.4, 13.2], [-6.23, 1.2, 14.72], [-8.31, 0.0, 16.24], [-6.14, 1.13, 19.6], [-8.34, 0.09, 20.93], [-8.3, 2.44, 22.44], [-2.07, 3.6, 6.87], [-4.16, 2.41, 8.42], [-2.07, 1.2, 9.89], [-4.15, 2.4, 13.2], [-2.08, 1.2, 14.72], [-4.15, 0.0, 16.24], [-2.17, 1.2, 19.64], [-4.17, 0.02, 21.49], [-4.23, 2.67, 22.55], [-4.15, 0.0, 6.87], [-6.23, -1.18, 8.42], [-4.15, 4.8, 9.89], [-6.23, -1.2, 13.2], [-4.15, 4.8, 14.72], [-6.23, 3.6, 16.24], [-4.15, 4.96, 19.62], [-6.26, 3.6, 20.8], [-6.38, -1.2, 22.66], [-8.3, 0.0, 6.87], [-0.0, 2.41, 8.42], [-8.3, -2.4, 9.89], [0.0, 2.4, 13.2], [-8.31, -2.4, 14.72], [-10.39, -3.6, 16.24], [-8.29, -2.33, 19.42], [-10.31, -3.54, 20.84], [-10.34, -1.14, 22.46], [-10.38, -3.6, 6.87], [-2.08, 6.01, 8.42], [-10.38, 1.2, 9.89], [-2.08, 6.0, 13.2], [0.0, 4.8, 14.72], [-2.08, 3.6, 16.24], [0.01, 4.84, 19.41], [-2.04, 3.64, 20.84], [-1.86, 5.97, 22.55], [-0.2, 5.69, 35.97], [-1.9, 0.19, 35.96], [-9.71, -2.45, 36.38], [-7.96, 2.96, 35.04], [-0.15, 0.25, 33.8], [-8.84, -1.51, 33.83], [-9.69, 1.16, 33.69], [-7.96, 2.96, 32.57], [-0.16, 5.7, 31.34], [-1.9, 0.24, 31.34], [-9.68, -2.43, 31.34], [-7.96, 2.96, 30.14], [-0.13, 0.24, 28.89], [-8.84, -1.52, 28.86], [-9.71, 1.15, 28.98], [-7.96, 2.96, 27.68], [-0.01, 5.68, 26.56], [-1.86, 0.22, 26.71], [-9.72, -2.33, 26.28], [-7.94, 2.98, 25.57], [-7.13, -1.5, 35.97], [-8.83, 0.19, 35.96], [-6.25, 1.14, 36.38], [-4.5, -0.64, 35.04], [-7.08, 0.25, 33.8], [-5.38, 2.08, 33.83], [-6.23, 4.76, 33.69], [-4.5, -0.64, 32.57], [-7.08, -1.5, 31.34], [-8.83, 0.24, 31.34], [-6.22, 1.17, 31.34], [-4.48, -0.64, 30.12], [-7.08, 0.26, 28.86], [-5.4, 2.08, 28.87], [-6.2, 4.78, 28.98], [-4.49, -0.65, 27.57], [-7.1, -1.63, 26.62], [-8.82, 0.37, 26.62], [-6.19, 1.05, 26.25], [-3.7, 0.12, 25.33], [-3.66, 2.09, 35.97], [-5.37, 3.79, 35.96], [-2.78, 4.74, 36.38], [-1.04, 2.96, 35.04], [-3.62, 3.84, 33.8], [-1.92, 5.68, 33.83], [-2.77, 1.16, 33.69], [-1.04, 2.96, 32.57], [-3.62, 2.1, 31.34], [-5.36, 3.83, 31.34], [-2.76, 4.77, 31.34], [-1.05, 2.96, 30.13], [-3.58, 3.85, 28.87], [-1.95, 5.68, 28.87], [-2.77, 1.16, 29.0], [-1.05, 2.99, 27.59], [-3.68, 2.11, 26.72], [-5.53, 3.83, 26.56], [-2.77, 4.76, 26.27], [-1.79, 2.23, 25.38]], "largest_force_eV_per_A": 0.036}, "notes_on_the_results": {"warnings": ["Alone, the slab of Cs₂O has states deep in its gap, as a face that isn't fully reconstructed does. Its bare levels, the dipole and the work may therefore be far from a real surface's."]}, "run_times": ["structure search with the learned potential PET-MAD and D3 (105 atoms): 235 s on 16 vCPUs (AMD EPYC).", "r²SCAN+rVV10 potentials and edges of a bulk crystal in our DFT code (3 atoms): 3 s on 16 vCPUs (AMD EPYC).", "HSE06 band edges of a bulk crystal in our DFT code (3 atoms): 13 s on 16 vCPUs (Intel Xeon).", "r²SCAN+rVV10 relaxation of a slab in our DFT code, 4 runs (60 to 105 atoms): 148 to 1,683 s each on 16 vCPUs (AMD EPYC).", "r²SCAN+rVV10 single point of a slab in our DFT code, 4 runs (60 to 105 atoms): 72 to 557 s each on 16 vCPUs (AMD EPYC).", "r²SCAN+rVV10 relaxation of a slab in our DFT code (45 atoms): 101 s on 16 vCPUs (AMD EPYC).", "r²SCAN+rVV10 single point of a slab in our DFT code (45 atoms): 319 s on 16 vCPUs (Intel Xeon)."]}